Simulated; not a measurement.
{"formula": "AgTh2(PO4)3", "space_group": "Cc", "property": "Bader charges", "method": {"name": "r²SCAN, with Bader's analysis of the density", "program": "our DFT code", "known_error": "In our tests on over 100 crystals, our DFT code's and VASP's mean charges of an element differed by 0.01 e in the median, and by about 0.3 e at most, in perchlorates, where our DFT code's match a calculation with all the electrons."}, "notes": ["A Bader charge is not an oxidation state: in a salt it's usually smaller, and in an alloy it also counts how the atoms share the space.", "Our own script averages the atoms' charges, and gives any maximum of the density on a bond between two like atoms of a non-metal or metalloid to those atoms.", "The values leave out spin–orbit coupling.", "The remaining notes are on the crystal's structure and ground state.", "r²SCAN puts Cu's and Ag's filled d levels too high, so such a compound's gap is typically 0.8 to 1.5 eV too narrow, and can close."], "structure": {"cell": {"a": 17.494, "b": 6.818, "c": 8.164, "beta": 100.72}, "sites": [["Ag", "4a", 0.006, 0.0919, -0.0125], ["Th", "4a", 0.1247, 0.4054, 0.6497], ["Th", "4a", 0.319, 0.0904, 0.5761], ["P", "4a", 0.1604, 0.0861, 0.3051], ["P", "4a", 0.2814, 0.4151, 0.9266], ["P", "4a", 0.4738, 0.1009, 0.8505], ["O", "4a", 0.002, 0.257, 0.4952], ["O", "4a", 0.0413, 0.4507, 0.8643], ["O", "4a", 0.1091, 0.0964, 0.7787], ["O", "4a", 0.1239, 0.2527, 0.1923], ["O", "4a", 0.173, 0.1471, 0.4918], ["O", "4a", 0.1954, 0.459, 0.9418], ["O", "4a", 0.2449, 0.0445, 0.285], ["O", "4a", 0.2685, 0.3505, 0.7399], ["O", "4a", 0.3143, 0.2481, 0.0408], ["O", "4a", 0.3312, 0.4008, 0.4536], ["O", "4a", 0.3969, 0.0045, 0.3629], ["O", "4a", 0.4544, 0.1959, 0.6773]], "relaxed_in": "r²SCAN", "starting_structure": "a guess, made by putting other elements into another crystal's structure, and relaxing or resizing it with learned potentials"}, "values": {"mean_charges_e": {"Ag": 0.78, "Th": 2.95, "P": 3.88, "O": -1.53}, "mean_basin_volumes_Å3": {"Ag": 21.9, "Th": 16.8, "P": 2.8, "O": 14.5}}, "ground_state": {"method": "r²SCAN", "program": "our DFT code", "energy_above_hull_meV_per_atom": 0, "magnetic_order": "none"}, "run_times": {"this_property": ["Our DFT code, r²SCAN single point with Bader charges (36 atoms, 100 k-points): 67 s on 16 vCPUs (Intel Xeon)."]}}